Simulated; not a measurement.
{"formula": "CoRh2Pt6", "space_group": "Fmmm", "property": "orbital make-up of the electronic states", "method": {"name": "r²SCAN, with Löwdin's projections of the states", "program": "our DFT code", "known_error": "In our tests on 61 crystals, our DFT code and VASP agreed within 0.05 eV on a centre and 1 point on a share nine times in ten, but another choice of orbitals often changes a share by 10 to 60% of itself, and typically moves a centre by 0.1 eV, or by 0.3 for an early metal's d and 0.7 for a metal's p."}, "notes": ["Our DFT code projects the states on free atoms' orbitals, made orthogonal by Löwdin's method, and our own script averages over energy, so counts and shares are approximate.", "A shell's centre is the mean energy of the middle 80% of its filled states, over all its element's atoms, and its marks are the means around their 10% and 90% points. Its count includes its share of the bonds, so a formally empty shell has one too.", "Energies are from the Fermi level, and states are counted down to −12 eV. A shell may have gaps between its marks, so its centre is a mean and needn't be a level. Weight in a distant band can pull a mark far out, and the centre too.", "Densities of states are of both spins, and are converged to about 5%, except beside narrow peaks and in dips. Those at the Fermi level are averaged over about 0.1 eV, so beside a steep edge they take in its tail.", "The rest of the states lies in shells that aren't named, such as most elements' outer s, or in no orbital, as between the atoms. Most metals' empty p shells aren't projected on, so their neighbours' counts and shares take in part of that weight.", "These states are calculated without spin–orbit coupling, which would split Pt 5d.", "The remaining notes are on the crystal's structure and ground state.", "The magnetic orders were compared without spin–orbit coupling, which is strong on Rh, and can change which is lowest.", "r²SCAN can give a metal moments that are too large, or that the real one lacks, and can choose the wrong order."], "structure": {"cell": {"a": 3.862, "b": 11.621, "c": 11.717}, "sites": [["Co", "4a", 0, 0, 0], ["Rh", "8h", 0, 0.3331, 0], ["Pt", "8i", 0, 0, 0.3414], ["Pt", "16m", 0, 0.1645, 0.1625]], "relaxed_in": "r²SCAN", "starting_structure": "a guess, made by putting other elements into another crystal's structure, and relaxing or resizing it with learned potentials"}, "values": {"filled_shells": {"Co 3d": {"electrons_per_atom": 7.5, "centre_eV": -2.98, "lower_mark_eV": -5.3, "upper_mark_eV": -0.7}, "Rh 4d": {"electrons_per_atom": 8.2, "centre_eV": -2.94, "lower_mark_eV": -5.8, "upper_mark_eV": -0.5}, "Pt 5d": {"electrons_per_atom": 8.9, "centre_eV": -3.56, "lower_mark_eV": -6.2, "upper_mark_eV": -0.9}}, "states_at_the_fermi_level_per_eV_per_atom": 0.96, "mean_states_per_eV_per_atom_in_ranges_from_the_fermi_level": {"−1.5 to 0 eV": 1.24, "−0.3 to 0 eV": 0.96, "0 to 0.3 eV": 0.94, "0 to 1.5 eV": 0.77}, "shares_at_the_fermi_level_percent": {"Pt 5d": 54, "Rh 4d": 32, "Co 3d": 7, "the rest": 7}, "states_at_the_fermi_level_per_eV_per_atom_of_its_element": {"Co 3d": 0.63, "Rh 4d": 1.4, "Pt 5d": 0.78}}, "ground_state": {"method": "r²SCAN", "program": "our DFT code", "energy_above_hull_meV_per_atom": 0, "magnetic_order": "ferromagnetic"}, "notes_on_the_results": {"notes": ["Within 1.5 eV of the Fermi level the density of states, per eV and atom and averaged over about 0.1 eV, is highest (1.48) at −0.75 eV. Within 1.5 eV of the Fermi level it is lowest (0.28) at the upper end of that range."]}, "run_times": {"this_property": ["Our DFT code, r²SCAN single point with density of states (9 atoms, 10×10×10 k-mesh, 19×19×19 k-mesh for the density of states, spin-polarised): 1.9 min on 16 vCPUs (AMD EPYC)."]}}